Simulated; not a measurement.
{"material": "F-43m AlAs(100) on I4/mmm SnF₄(001)", "family": "junctions of semiconductors and insulators", "design": {"substrate": "SnF4", "film": "AlAs", "fit": 1}, "method": "One abrupt interface between two stoichiometric slabs in vacuum, at 0 K, with the film strained to the substrate. Indices are on the axes of each space group's standard setting. Each crystal was relaxed beforehand in r²SCAN+rVV10 in VASP. The learned potential PET-MAD ranked its faces and endings, and with D3 chose the arrangement, and but for magnetic metals and some other magnets set the film's thinning and inner displacements and each slab's far face, which DFT holds as they are. r²SCAN+rVV10 in our DFT code (PAW, 480 eV, dipole correction) relaxed up to 6 Å on each side of the interface, and the same atoms of each slab alone, for up to three pairs of endings. The values are those of the pair with the highest work of separation less the cost of its two cuts, which is the potential's less what the bare slabs gain in DFT. Band edges are those of the unstrained bulk crystals in HSE06, plus any spin–orbit shift from r²SCAN in VASP, lined up by the atoms' potentials in each slab's middle, and followed to the interface along any field there.", "check_against_measurements": {"summary": "The valence offsets were compared with published measurements on 103 pairs, whatever face was measured, and the conduction offsets on 40, many of them derived from measured gaps. They were 0.91 and 0.93 eV off (root mean square). Half of the valence offsets were within 0.38 eV, but 19 missed by over 1 eV, and the worst by 3.9 eV. Sorted afterwards, those with a face that is said to be made neutral by a partly filled plane, or with a warning of a field, did no better than predicting no change, and those with a gap of over 6 eV were about 1.2 eV off. The work and the dipole are unchecked. About a fifth of the library was added after this comparison: most of its magnets, ordered alloys and semimetals, every crystal of over 24 atoms, and those with Pr, Nd or a noble gas.", "properties": {"valence offset": {"bar": "missed, with a mean error in a change of 0.92 eV, against a bar of 0.35 and 1.76 for predicting no change", "least_change_taken_as_resolved": "0.95 eV"}, "conduction offset": {"bar": "missed, with a mean error in a change of 0.70 eV, against a bar of 0.35 and 1.42 for predicting no change", "least_change_taken_as_resolved": "0.95 eV"}}}, "known_limit": "Our DFT code often warns that a k-mesh, which is shifted off Γ, lacks the crystal's symmetry. For 107 bulk crystals with that warning, the HSE06 gaps were within 0.1 eV of VASP's. Its effect on the slabs is untested.", "warnings": ["Nothing tests how far the two crystals would react in time, or whether this interface could be grown. Other faces, endings or oxygen contents can give very different values."], "caution": "Some of these results are doubtful; see the notes after them.", "substrate": {"formula": "SnF4", "space_group": "I4/mmm", "lattice_lengths_A": [4.065, 4.065, 7.606], "face": "(001)", "cells_in_the_ending": 1, "outer_planes_before_relaxing": "F, SnF₂ at 1.9 Å", "on_the_relaxed_bare_face": "each element's outermost atom lies at a depth of 0.0 Å for F and 1.9 Å for Sn", "hse06_gap_eV": 5.54, "r2scan_rvv10_gap_without_spin_orbit_coupling_eV": 4.07, "spin_orbit_coupling_included": true, "bare_ionisation_energy_eV": 12.5, "bare_electron_affinity_eV": 6.96}, "film": {"formula": "AlAs", "space_group": "F-43m", "lattice_lengths_A": [5.667, 5.667, 5.667], "face": "(100)", "cells_in_the_ending": 2, "outer_planes_before_relaxing": "As, Al₂ at 1.4 Å, As₂ at 2.8 Å", "on_the_relaxed_bare_face": "each element's outermost atom lies at a depth of 0.0 Å for As and 1.8 Å for Al", "note": "The lattice lengths are the unstrained crystal's, and the bare levels the strained film's.", "hse06_gap_eV": 1.98, "r2scan_rvv10_gap_without_spin_orbit_coupling_eV": 1.76, "spin_orbit_coupling_included": true, "bare_ionisation_energy_eV": 6.68, "bare_electron_affinity_eV": 4.7}, "fit": "2 cells of AlAs(100) on 2 of SnF₄(001), with [001] along [110], in 33.0 Å² and 78 atoms; the film is strained by +1.4% and +1.4% in the plane and −1.4% along its normal", "values": {"valence_offset_eV": 4.2, "conduction_offset_eV": 0.64, "work_of_separation_J_per_m2": 1.87, "shortest_distance_across_A": 1.69, "interface_dipole_eV": -1.62, "alignment": "staggered (type II), with the lower conduction edge in SnF₄ and the higher valence edge in AlAs"}, "standard_errors": {}, "definitions": {"valence_offset_eV": "The film's valence edge less the substrate's.", "conduction_offset_eV": "The film's conduction edge less the substrate's.", "work_of_separation_J_per_m2": "The energy to part the interface into two relaxed slabs, with the film still strained.", "shortest_distance_across_A": "The shortest distance between an atom of the substrate and one of the film.", "interface_dipole_eV": "How far joining raises the film's levels against the substrate's, from where a common vacuum level puts them."}, "search": ["the learned potential PET-MAD, with D3's dispersion, relaxed 32 placings of 2 pairs of endings, and has a work of separation of 1.69 J/m² for this one", "SnF₄ ends, before relaxing and in one cell of its face, in F, SnF₂ at 1.9 Å", "AlAs(100) is made neutral by a partly filled outer plane, and ends, before relaxing and in 2 cells of its face, in As, Al₂ at 1.4 Å, As₂ at 2.8 Å"], "other_endings": ["in the same DFT with AlAs ending in Al, As₂ at 1.4 Å, Al₂ at 2.8 Å, which ranks 0.56 J/m² behind: valence offset +5.02 eV, conduction offset +1.46 eV, dipole −1.61 eV and work of separation 0.99 J/m², with a bare ionisation energy of 5.87 eV for AlAs and Al–F nearest across (its joined cell's furthest atom, of F, moved 0.68 Å; less sure, for next to no gap in the joined cell and a rearranged bare slab)"], "bonding": "shortest distance across 1.69 Å (Al–F, the film's atom first); contacts within 1.17 times their covalent radii and 0.7 Å of both atoms' shortest: Al–F 6.1 per nm² at 1.69–1.76 Å", "structure": {"cell_A": [[4.065, 4.065, 0.0], [-4.065, 4.065, 0.0], [0.0, 0.0, 53.76]], "symbols": "F Sn F F F F Sn F F F F Sn F F F F Sn F F F F Sn F F F F Sn F F F F Sn F F F F Sn F F F F Sn F F F F Sn F F F As Al Al As As Al Al As As Al Al As As Al Al As As Al Al As As Al Al As As Al Al As", "substrate_atoms": 50, "positions_from_the_learned_potential_A": [[4.05, 4.07, 7.29], [-0.0, 8.13, 9.17], [-0.0, 2.03, 9.15], [-2.04, 4.06, 9.15], [4.06, 4.07, 11.06], [2.03, 2.03, 11.19], [2.03, 2.03, 13.08], [-2.03, 4.06, 13.08], [0.0, 2.03, 13.08], [2.03, 2.03, 14.98], [0.0, 0.0, 14.98], [0.0, 0.0, 16.89], [0.0, 2.03, 16.89], [-2.03, 4.06, 16.89], [4.06, 4.06, 18.79], [2.03, 2.03, 18.79], [2.03, 2.03, 20.69], [-2.03, 4.06, 20.69], [0.0, 2.03, 20.69], [2.0, 2.05, 22.59], [0.02, 7.98, 23.02], [-3.92, 4.08, 24.91], [-0.25, 2.11, 24.55], [-1.79, 4.38, 24.67], [-2.44, 3.02, 27.81], [-0.01, 4.07, 7.29], [-0.0, 4.06, 9.17], [-0.0, 6.09, 9.15], [2.03, 4.06, 9.15], [-0.0, 4.07, 11.06], [2.03, 6.1, 11.19], [-2.03, 2.03, 13.08], [2.03, 4.06, 13.08], [0.0, 6.1, 13.08], [2.03, 6.1, 14.98], [0.0, 4.06, 14.98], [0.0, 4.06, 16.89], [0.0, 6.1, 16.89], [2.03, 4.06, 16.89], [-0.0, 4.06, 18.79], [-2.03, 2.03, 18.79], [-2.03, 2.03, 20.69], [2.03, 4.06, 20.69], [0.0, 6.1, 20.69], [-2.01, 2.02, 22.59], [0.07, 4.13, 22.52], [0.13, 4.04, 24.39], [0.49, 5.88, 24.96], [1.99, 3.65, 24.88], [-0.09, 3.67, 26.56], [-0.53, 1.25, 46.47], [-0.5, 2.73, 44.68], [3.56, 3.82, 44.69], [-2.54, 3.27, 43.4], [1.53, 3.27, 43.4], [-2.51, 5.3, 41.99], [1.5, 5.3, 42.0], [-0.5, 1.23, 40.61], [-0.5, 5.3, 40.61], [-0.5, 3.26, 39.21], [-0.5, 7.33, 39.21], [-2.54, 3.26, 37.81], [1.53, 3.26, 37.81], [-2.54, 5.3, 36.42], [1.53, 5.3, 36.42], [-0.5, 1.23, 35.02], [-0.5, 5.3, 35.02], [-0.5, 3.26, 33.62], [-0.5, 7.33, 33.62], [-2.54, 3.24, 32.27], [1.53, 3.3, 32.19], [-2.56, 5.25, 30.9], [1.54, 5.36, 30.77], [-0.45, 1.25, 29.46], [-0.57, 5.19, 29.48], [0.21, 3.22, 28.22], [0.11, 7.83, 27.68], [-1.68, 6.28, 27.56]], "relaxed_positions_A": [[4.05, 4.07, 7.29], [-0.0, 8.13, 9.17], [-0.0, 2.03, 9.15], [-2.04, 4.06, 9.15], [4.06, 4.07, 11.06], [2.03, 2.03, 11.19], [2.03, 2.03, 13.08], [-2.03, 4.06, 13.08], [0.0, 2.03, 13.08], [2.03, 2.03, 14.98], [0.0, 0.0, 14.98], [0.0, 0.0, 16.89], [0.0, 2.03, 16.89], [-2.03, 4.06, 16.89], [4.06, 4.06, 18.79], [2.03, 2.03, 18.79], [2.03, 2.03, 20.69], [-2.03, 4.06, 20.69], [0.0, 2.03, 20.69], [2.0, 2.03, 22.58], [0.03, 7.98, 23.02], [-3.94, 4.08, 24.91], [-0.27, 2.1, 24.54], [-1.81, 4.39, 24.64], [-2.42, 3.0, 27.74], [-0.01, 4.07, 7.29], [-0.0, 4.06, 9.17], [-0.0, 6.09, 9.15], [2.03, 4.06, 9.15], [-0.0, 4.07, 11.06], [2.03, 6.1, 11.19], [-2.03, 2.03, 13.08], [2.03, 4.06, 13.08], [0.0, 6.1, 13.08], [2.03, 6.1, 14.98], [0.0, 4.06, 14.98], [0.0, 4.06, 16.89], [0.0, 6.1, 16.89], [2.03, 4.06, 16.89], [0.0, 4.06, 18.79], [-2.03, 2.03, 18.79], [-2.03, 2.03, 20.69], [2.03, 4.06, 20.69], [0.0, 6.1, 20.69], [-2.01, 2.02, 22.58], [0.08, 4.13, 22.52], [0.11, 4.03, 24.41], [0.49, 5.9, 24.91], [1.99, 3.66, 24.81], [-0.07, 3.7, 26.53], [-0.54, 1.25, 46.46], [-0.51, 2.74, 44.68], [3.55, 3.82, 44.68], [-2.55, 3.28, 43.4], [1.52, 3.27, 43.39], [-2.52, 5.31, 41.99], [1.5, 5.31, 41.99], [-0.51, 1.23, 40.6], [-0.51, 5.3, 40.6], [-0.51, 3.27, 39.2], [-0.51, 7.33, 39.2], [-2.54, 3.27, 37.81], [1.52, 3.27, 37.81], [-2.54, 5.3, 36.41], [1.52, 5.3, 36.41], [-0.51, 1.23, 35.01], [-0.51, 5.3, 35.01], [-0.51, 3.27, 33.62], [-0.51, 7.33, 33.62], [-2.54, 3.24, 32.26], [1.52, 3.31, 32.18], [-2.56, 5.26, 30.9], [1.54, 5.37, 30.75], [-0.45, 1.23, 29.43], [-0.58, 5.16, 29.47], [0.19, 3.21, 28.2], [0.12, 7.79, 27.66], [-1.69, 6.26, 27.55]], "largest_force_eV_per_A": 0.038}, "notes_on_the_results": {"warnings": ["Alone, the slab of AlAs has states deep in its gap, as a face that isn't fully reconstructed does. Its bare levels, the dipole and the work may therefore be far from a real surface's, and so may the line-up where the crystals hardly bond.", "The joined cell has rearranged, moving an atom of F in SnF₄ by 2.4 Å and an atom of As in AlAs by 1.7 Å, and another search could end elsewhere.", "The crystals have begun to react or mix, and the values include that. These atoms have lost at least half of their shortest bonds to their own crystal, and are bonded to the other: 1 F of SnF₄ (from Sn to Al)."]}, "run_times": ["structure search with the learned potential PET-MAD and D3 (78 atoms): 278 s on 16 vCPUs (AMD EPYC).", "r²SCAN+rVV10 potentials and edges of a bulk crystal in our DFT code, 2 runs (2 to 5 atoms): 4 to 5 s each on 16 vCPUs (AMD EPYC).", "HSE06 band edges of a bulk crystal in our DFT code, 2 runs (2 to 5 atoms): 6 s each on 16 vCPUs (AMD EPYC).", "r²SCAN+rVV10 relaxation of a slab in our DFT code, 5 runs (28 to 78 atoms): 59 to 307 s each on 16 vCPUs (Intel Xeon).", "r²SCAN+rVV10 single point of a slab in our DFT code, 5 runs (28 to 78 atoms): 22 to 169 s each on 16 vCPUs (Intel Xeon)."]}